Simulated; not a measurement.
{"material": "P4₂/nmc HfO₂(001) on P2₁ HfZrO₄(001) [ferroelectric hafnia (100)]", "family": "junctions of semiconductors and insulators", "design": {"substrate": "HfZrO4 P2_1", "film": "HfO2 P4_2/nmc", "fit": 1}, "method": "One abrupt interface between two stoichiometric slabs in vacuum, at 0 K, with the film strained to the substrate. Indices are on the axes of each space group's standard setting. Each crystal was relaxed beforehand in r²SCAN+rVV10 in VASP. The learned potential PET-MAD ranked its faces and endings, and with D3 chose the arrangement, and but for magnetic metals and some other magnets set the film's thinning and inner displacements and each slab's far face, which DFT holds as they are. r²SCAN+rVV10 in our DFT code (PAW, 480 eV, dipole correction) relaxed up to 6 Å on each side of the interface, and the same atoms of each slab alone, for up to three pairs of endings. The values are those of the pair with the highest work of separation less the cost of its two cuts, which is the potential's less what the bare slabs gain in DFT. Band edges are those of the unstrained bulk crystals in HSE06, plus any spin–orbit shift from r²SCAN in VASP, lined up by the atoms' potentials in each slab's middle, and followed to the interface along any field there.", "check_against_measurements": {"summary": "The valence offsets were compared with published measurements on 103 pairs, whatever face was measured, and the conduction offsets on 40, many of them derived from measured gaps. They were 0.91 and 0.93 eV off (root mean square). Half of the valence offsets were within 0.38 eV, but 19 missed by over 1 eV, and the worst by 3.9 eV. Sorted afterwards, those with a face that is said to be made neutral by a partly filled plane, or with a warning of a field, did no better than predicting no change, and those with a gap of over 6 eV were about 1.2 eV off. The work and the dipole are unchecked. About a fifth of the library was added after this comparison: most of its magnets, ordered alloys and semimetals, every crystal of over 24 atoms, and those with Pr, Nd or a noble gas.", "properties": {"valence offset": {"bar": "missed, with a mean error in a change of 0.92 eV, against a bar of 0.35 and 1.76 for predicting no change", "least_change_taken_as_resolved": "0.95 eV"}, "conduction offset": {"bar": "missed, with a mean error in a change of 0.70 eV, against a bar of 0.35 and 1.42 for predicting no change", "least_change_taken_as_resolved": "0.95 eV"}}}, "warnings": ["Under this face, HfZrO₄'s ordered cell has planes with unlike shares of Hf and Zr, where a random alloy's are alike. So its bare levels and the values belong to this ordering and ending, and needn't be the alloy's.", "HfZrO₄ is a small ordered cell, which stands for a crystal whose mixed atoms are usually disordered. Its gap and band edges may differ from a random one's by a few tenths of an eV.", "Nothing tests how far the two crystals would react in time, or whether this interface could be grown. Other faces, endings or oxygen contents can give very different values."], "caution": "Some of these results are doubtful; see the notes after them.", "substrate": {"formula": "HfZrO4", "space_group": "P2_1", "lattice_lengths_A": [5.039, 5.06, 5.247], "face": "(001)", "cells_in_the_ending": 1, "outer_planes_before_relaxing": "O, O at 0.5 Å, Hf at 1.0 Å, Hf at 1.4 Å (the cut goes through a plane of O₂, and leaves it partly filled, with O)", "on_the_relaxed_bare_face": "each element's outermost atom lies at a depth of 0.0 Å for O, 0.9 Å for Hf and 3.5 Å for Zr", "hse06_gap_eV": 5.72, "r2scan_rvv10_gap_without_spin_orbit_coupling_eV": 4.6, "spin_orbit_coupling_included": true, "bare_ionisation_energy_eV": 8.74, "bare_electron_affinity_eV": 3.02}, "film": {"formula": "HfO2", "space_group": "P4_2/nmc", "lattice_lengths_A": [3.564, 3.564, 5.152], "face": "(001)", "cells_in_the_ending": 1, "outer_planes_before_relaxing": "O, Hf at 1.0 Å, O at 2.1 Å, O at 2.6 Å", "on_the_relaxed_bare_face": "each element's outermost atom lies at a depth of 0.0 Å for O and 0.9 Å for Hf", "note": "The lattice lengths are the unstrained crystal's, and the bare levels the strained film's.", "hse06_gap_eV": 6.3, "r2scan_rvv10_gap_without_spin_orbit_coupling_eV": 5.16, "spin_orbit_coupling_included": true, "bare_ionisation_energy_eV": 9.06, "bare_electron_affinity_eV": 2.76}, "fit": "2 cells of HfO₂(001) on 1 of HfZrO₄(001), with [1-10] along [100], in 25.5 Å² and 90 atoms; the film is strained by +0.4% and +0.0% in the plane and +0.1% along its normal", "values": {"valence_offset_eV": -0.28, "conduction_offset_eV": 0.31, "work_of_separation_J_per_m2": 3.67, "shortest_distance_across_A": 2.13, "interface_dipole_eV": 0.04, "alignment": "straddling (type I), with the lower conduction edge in HfZrO₄ and the higher valence edge in HfZrO₄"}, "standard_errors": {"work_of_separation_J_per_m2": 0.05, "interface_dipole_eV": 0.08, "shortest_distance_across_A": 0.01}, "definitions": {"valence_offset_eV": "The film's valence edge less the substrate's.", "conduction_offset_eV": "The film's conduction edge less the substrate's.", "work_of_separation_J_per_m2": "The energy to part the interface into two relaxed slabs, with the film still strained.", "shortest_distance_across_A": "The shortest distance between an atom of the substrate and one of the film.", "interface_dipole_eV": "How far joining raises the film's levels against the substrate's, from where a common vacuum level puts them.", "standard_errors": "Rough allowances for tied endings, a field in a slab, charge in r²SCAN's bands or a semimetal's gap on the k-mesh. They aren't statistical, and leave out the method's own error."}, "search": ["the learned potential PET-MAD, with D3's dispersion, relaxed 32 placings of 2 pairs of endings, and has a work of separation of 3.52 J/m² for this one", "HfZrO₄ ends, before relaxing and in one cell of its face, in O, O at 0.5 Å, Hf at 1.0 Å, Hf at 1.4 Å (the cut goes through a plane of O₂, and leaves it partly filled, with O)", "HfO₂ ends, before relaxing and in one cell of its face, in O, Hf at 1.0 Å, O at 2.1 Å, O at 2.6 Å", "HfZrO₄'s indices are on its ordered cell's axes, and its (001) is the (100) face of its parent ferroelectric hafnia"], "other_endings": ["in the same DFT with HfZrO₄ ending in O, O at 0.5 Å, Zr at 1.1 Å, Zr at 1.4 Å (the cut goes through a plane of O₂, and leaves it partly filled, with O), which ranks 0.09 J/m² behind: valence offset −0.27 eV, conduction offset +0.31 eV, dipole +0.21 eV and work of separation 3.57 J/m², with a bare ionisation energy of 8.58 eV for HfZrO₄ and Hf–O nearest across (its joined cell's furthest atom, of O, moved 0.64 Å)", "another pair of endings ties with the first, in this ranking or in the potential's alone, so its values could have come first"], "bonding": "shortest distance across 2.13 Å (O–Hf, the film's atom first); contacts within 1.17 times their covalent radii and 0.7 Å of both atoms' shortest: O–Hf 11.8 per nm² at 2.13–2.26 Å, Hf–O 11.8 per nm² at 2.15–2.26 Å", "structure": {"cell_A": [[5.039, 0.0, 0.0], [0.0, 5.06, 0.0], [0.0, 0.0, 51.84]], "symbols": "O O Zr Zr O O O O Hf Hf O O O O Zr Zr O O O O Hf Hf O O O O Zr Zr O O O O Hf Hf O O O O Zr Zr O O O O Hf Hf O O O Hf O O Hf O O Hf O O Hf O O Hf O O Hf O O Hf O O Hf O O Hf O O Hf O O Hf O O Hf O O Hf O O Hf O", "substrate_atoms": 48, "positions_from_the_learned_potential_A": [[5.01, 1.25, 6.59], [2.55, 3.94, 6.76], [3.82, 2.53, 7.55], [1.22, 0.05, 7.7], [2.29, 1.61, 8.4], [4.96, 3.79, 8.67], [4.92, 1.27, 9.19], [2.31, 4.19, 9.52], [1.2, 2.53, 10.12], [3.86, 0.02, 10.44], [2.83, 1.75, 11.02], [0.19, 3.79, 11.43], [0.18, 1.27, 11.74], [2.89, 4.36, 12.23], [3.86, 2.51, 12.76], [1.18, 5.04, 13.09], [2.14, 1.83, 13.62], [4.84, 3.78, 14.16], [4.83, 1.25, 14.33], [2.17, 4.34, 14.86], [1.16, 2.52, 15.38], [3.87, 5.05, 15.72], [2.86, 1.8, 16.24], [0.2, 3.78, 16.76], [0.19, 1.25, 16.93], [2.9, 4.36, 17.48], [3.86, 2.51, 18.01], [1.18, 5.04, 18.34], [2.14, 1.83, 18.87], [4.84, 3.78, 19.41], [4.83, 1.25, 19.58], [2.17, 4.34, 20.11], [1.16, 2.52, 20.63], [3.87, 5.05, 20.96], [2.86, 1.8, 21.48], [0.2, 3.78, 22.01], [0.19, 1.25, 22.2], [2.88, 4.34, 22.72], [3.86, 2.51, 23.26], [1.18, 5.04, 23.59], [2.16, 1.8, 24.13], [4.85, 3.78, 24.65], [4.85, 1.25, 24.86], [2.19, 4.3, 25.33], [1.17, 2.52, 25.89], [3.86, 5.04, 26.22], [2.83, 1.75, 26.78], [0.18, 3.78, 27.24], [2.54, 1.28, 45.25], [3.8, 2.55, 44.31], [0.02, 1.29, 43.38], [2.54, 1.28, 42.64], [3.78, 0.0, 41.68], [0.02, 1.26, 40.68], [2.54, 1.25, 40.08], [3.79, 2.53, 39.07], [0.01, 1.27, 38.03], [2.53, 1.26, 37.52], [3.79, 5.06, 36.49], [0.01, 1.26, 35.45], [2.53, 1.26, 34.94], [3.79, 2.53, 33.91], [0.06, 1.27, 32.82], [2.63, 1.51, 32.22], [3.83, 5.02, 31.43], [4.87, 1.26, 30.15], [2.24, 1.69, 29.46], [3.85, 2.52, 28.51], [0.17, 1.26, 27.5], [0.02, 3.81, 45.25], [1.28, 0.02, 44.31], [2.54, 3.82, 43.38], [0.02, 3.81, 42.64], [1.26, 2.54, 41.68], [2.54, 3.79, 40.68], [0.02, 3.78, 40.08], [1.27, 5.06, 39.07], [2.53, 3.8, 38.03], [0.01, 3.79, 37.52], [1.27, 2.53, 36.49], [2.53, 3.79, 35.45], [0.01, 3.79, 34.94], [1.27, 5.06, 33.91], [2.76, 4.05, 33.0], [0.15, 3.8, 32.39], [1.18, 2.51, 31.16], [2.23, 4.2, 30.49], [4.86, 3.78, 29.83], [1.18, 5.03, 28.83], [2.83, 4.27, 27.92]], "relaxed_positions_A": [[5.01, 1.25, 6.59], [2.55, 3.94, 6.76], [3.82, 2.53, 7.55], [1.22, 0.05, 7.7], [2.29, 1.61, 8.4], [4.96, 3.79, 8.67], [4.92, 1.27, 9.19], [2.31, 4.19, 9.52], [1.2, 2.53, 10.12], [3.86, 0.02, 10.44], [2.83, 1.75, 11.02], [0.19, 3.79, 11.43], [0.18, 1.27, 11.74], [2.89, 4.36, 12.23], [3.86, 2.51, 12.76], [1.18, 5.04, 13.09], [2.14, 1.83, 13.62], [4.84, 3.78, 14.16], [4.83, 1.25, 14.33], [2.17, 4.34, 14.86], [1.16, 2.52, 15.38], [3.87, 5.05, 15.72], [2.86, 1.8, 16.24], [0.2, 3.78, 16.76], [0.19, 1.25, 16.93], [2.9, 4.36, 17.48], [3.86, 2.51, 18.01], [1.18, 5.04, 18.34], [2.14, 1.83, 18.87], [4.84, 3.78, 19.41], [4.83, 1.25, 19.58], [2.17, 4.34, 20.11], [1.16, 2.52, 20.63], [3.87, 5.05, 20.96], [2.86, 1.8, 21.48], [0.2, 3.78, 22.01], [0.19, 1.25, 22.19], [2.89, 4.35, 22.72], [3.86, 2.51, 23.26], [1.18, 5.04, 23.59], [2.16, 1.81, 24.13], [4.85, 3.78, 24.65], [4.84, 1.25, 24.85], [2.18, 4.31, 25.34], [1.17, 2.51, 25.89], [3.86, 5.04, 26.22], [2.84, 1.77, 26.77], [0.19, 3.78, 27.25], [2.54, 1.27, 45.25], [3.8, 2.54, 44.31], [0.02, 1.28, 43.38], [2.54, 1.27, 42.64], [3.78, -0.01, 41.67], [0.02, 1.25, 40.68], [2.54, 1.24, 40.07], [3.79, 2.52, 39.06], [0.01, 1.25, 38.03], [2.53, 1.25, 37.52], [3.79, 5.05, 36.48], [0.01, 1.25, 35.45], [2.53, 1.25, 34.94], [3.79, 2.52, 33.9], [0.07, 1.26, 32.81], [2.64, 1.52, 32.21], [3.84, 5.02, 31.43], [4.87, 1.26, 30.14], [2.23, 1.71, 29.44], [3.85, 2.51, 28.51], [0.18, 1.25, 27.49], [0.02, 3.8, 45.25], [1.28, 0.01, 44.31], [2.54, 3.81, 43.38], [0.02, 3.8, 42.64], [1.26, 2.52, 41.67], [2.54, 3.78, 40.68], [0.02, 3.77, 40.07], [1.27, 5.05, 39.06], [2.53, 3.78, 38.03], [0.01, 3.78, 37.52], [1.27, 2.52, 36.48], [2.53, 3.78, 35.45], [0.01, 3.78, 34.94], [1.27, 5.05, 33.9], [2.77, 4.05, 33.0], [0.15, 3.8, 32.39], [1.19, 2.51, 31.16], [2.22, 4.21, 30.5], [4.85, 3.78, 29.83], [1.18, 5.03, 28.83], [2.85, 4.28, 27.93]], "largest_force_eV_per_A": 0.067}, "notes_on_the_results": {"warnings": ["HfZrO₄'s bare levels, and so the dipole, are those of its partly filled plane, and may be far from a real surface's. So may the line-up, where the crystals hardly bond."]}, "run_times": ["structure search with the learned potential PET-MAD and D3 (90 atoms): 329 s on 16 vCPUs (AMD EPYC).", "r²SCAN+rVV10 potentials and edges of a bulk crystal in our DFT code, 2 runs (6 to 12 atoms): 4 to 9 s each on 16 vCPUs (AMD EPYC).", "HSE06 band edges of a bulk crystal in our DFT code, 2 runs (6 to 12 atoms): 7 to 15 s each on 16 vCPUs (AMD EPYC, Intel Xeon).", "r²SCAN+rVV10 relaxation of a slab in our DFT code, 5 runs (42 to 90 atoms): 44 to 160 s each on 16 vCPUs (AMD EPYC).", "r²SCAN+rVV10 single point of a slab in our DFT code, 5 runs (42 to 90 atoms): 17 to 64 s each on 16 vCPUs (AMD EPYC)."]}